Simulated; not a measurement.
{"series": "O replaced by S (3 for each (1×1) cell), on bare (-111) faces of the class: oxide", "what_changes": "the material, and with it the slab's cell and thickness", "about": "These values are gathered from the members' own records, and the series may have further members that aren't given here. A pair of members is compared in the methods that have both. The methods disagree on it if two put it in opposite orders, each by more than any stated margin, and it's otherwise too close to tell if one is within that margin. Signs are counted likewise. A percentage is null where the mean size is within the margin. Agreement between methods doesn't show that they're right.", "quantities": [{"quantity": "the mean energy of O(surface) + H₂S(g) → S(surface) + H₂O(g), in eV", "methods_and_checks": ["r²SCAN+rVV10, on the lowest structures that a search on learned potentials and DFT's relaxations found. A mean or a change counts from the starting surface. RPBE, rev-vdW-DF2 and HSE06 are single points on the r²SCAN+rVV10 structures and lattice, and of those only rev-vdW-DF2 has dispersion. The cell keeps the untreated lattice, so a modified layer can be strained. Energies have no zero-point, thermal or spin–orbit terms, and none is a barrier. These values haven't been checked against measurements."], "members": [{"member": "bare monoclinic HfO₂(-111), at 6.9 per nm²", "note": "Back bonds broken in the cell, besides those of the atoms that were exchanged: 3. Added atoms that lie beneath a neighbour: 2. Atoms other than H, N, O, S and halogens that lie over 1.2 Å from the starting places that they best match: 1 Hf (up to 1.5 Å). A structure with no broken back bond, and no added atom beneath a neighbour, is within 0.01 eV for each added atom, which is too near to rank.", "r²SCAN+rVV10": 0.29, "RPBE": 0.32, "rev-vdW-DF2": 0.31, "HSE06": 0.22}, {"member": "bare monoclinic ZrO₂(-111), at 6.8 per nm²", "note": "The added atoms lie on the surface, and break none of its back bonds.", "r²SCAN+rVV10": 0.24, "RPBE": 0.4, "rev-vdW-DF2": 0.28, "HSE06": 0.21}], "agreement": {"margin": 0.03, "all methods": {"on_each_member's_sign": {"agree": 2, "disagree": 0}, "on_each_pair's_order": {"agree": 0, "disagree": 1}}, "RPBE against r²SCAN+rVV10": {"on_each_member's_sign": {"agree": 2, "disagree": 0}, "on_each_pair's_order": {"agree": 0, "disagree": 1}, "mean_difference": 0.095, "mean_absolute_difference_as_percent_of_the_mean_size": 35.8, "mean_absolute_difference_in_changes_between_members_as_percent_of_their_mean_size": 260.0}, "rev-vdW-DF2 against r²SCAN+rVV10": {"on_each_member's_sign": {"agree": 2, "disagree": 0}, "on_each_pair's_order": {"agree": 0, "disagree": 0, "too_close_to_tell": 1}, "mean_difference": 0.03, "mean_absolute_difference_as_percent_of_the_mean_size": 11.3, "mean_absolute_difference_in_changes_between_members_as_percent_of_their_mean_size": 40.0}, "HSE06 against r²SCAN+rVV10": {"on_each_member's_sign": {"agree": 2, "disagree": 0}, "on_each_pair's_order": {"agree": 0, "disagree": 0, "too_close_to_tell": 1}, "mean_difference": -0.05, "mean_absolute_difference_as_percent_of_the_mean_size": 18.9, "mean_absolute_difference_in_changes_between_members_as_percent_of_their_mean_size": 80.0}}}, {"quantity": "the rise of the vacuum level over the slab's inside, in eV", "methods_and_checks": [{"for": ["bare monoclinic HfO₂(-111), at 6.9 per nm²"], "about": "r²SCAN+rVV10, on the lowest structures that a search on learned potentials and DFT's relaxations found. A mean or a change counts from the starting surface. RPBE, rev-vdW-DF2 and HSE06 are single points on the r²SCAN+rVV10 structures and lattice, and of those only rev-vdW-DF2 has dispersion. The cell keeps the untreated lattice, so a modified layer can be strained. Energies have no zero-point, thermal or spin–orbit terms, and none is a barrier. These values haven't been checked against measurements. A rebuilt layer's shift of levels depends on the structure that its search ended in, which all the methods share. In 76 such layers a second search moved it by a mean 22% (0.24 eV) in r²SCAN+rVV10, and by up to 2 eV, with a change of sign. It moved 78 plain overlayers' shifts by a mean 4%, and seven of those by 0.05 to 0.5 eV."}, {"for": ["bare monoclinic ZrO₂(-111), at 6.8 per nm²"], "about": "r²SCAN+rVV10, on the lowest structures that a search on learned potentials and DFT's relaxations found. A mean or a change counts from the starting surface. RPBE, rev-vdW-DF2 and HSE06 are single points on the r²SCAN+rVV10 structures and lattice, and of those only rev-vdW-DF2 has dispersion. The cell keeps the untreated lattice, so a modified layer can be strained. Energies have no zero-point, thermal or spin–orbit terms, and none is a barrier. These values haven't been checked against measurements."}], "members": [{"member": "bare monoclinic HfO₂(-111), at 6.9 per nm²", "r²SCAN+rVV10": 1.0, "RPBE": 1.01, "rev-vdW-DF2": 0.89, "HSE06": 1.02}, {"member": "bare monoclinic ZrO₂(-111), at 6.8 per nm²", "r²SCAN+rVV10": 1.55, "RPBE": 1.51, "rev-vdW-DF2": 1.38, "HSE06": 1.58}], "agreement": {"margin": 0.03, "all methods": {"on_each_member's_sign": {"agree": 2, "disagree": 0}, "on_each_pair's_order": {"agree": 1, "disagree": 0}}, "RPBE against r²SCAN+rVV10": {"on_each_member's_sign": {"agree": 2, "disagree": 0}, "on_each_pair's_order": {"agree": 1, "disagree": 0}, "mean_difference": -0.015, "mean_absolute_difference_as_percent_of_the_mean_size": 2.0, "mean_absolute_difference_in_changes_between_members_as_percent_of_their_mean_size": 9.1}, "rev-vdW-DF2 against r²SCAN+rVV10": {"on_each_member's_sign": {"agree": 2, "disagree": 0}, "on_each_pair's_order": {"agree": 1, "disagree": 0}, "mean_difference": -0.14, "mean_absolute_difference_as_percent_of_the_mean_size": 11.0, "mean_absolute_difference_in_changes_between_members_as_percent_of_their_mean_size": 10.9}, "HSE06 against r²SCAN+rVV10": {"on_each_member's_sign": {"agree": 2, "disagree": 0}, "on_each_pair's_order": {"agree": 1, "disagree": 0}, "mean_difference": 0.025, "mean_absolute_difference_as_percent_of_the_mean_size": 2.0, "mean_absolute_difference_in_changes_between_members_as_percent_of_their_mean_size": 1.8}}}]}